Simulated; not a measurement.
{"series": "Selective deposition: RuO₄ [ruthenium tetroxide] on a layer of nPrCOOH [butanoic acid] on each surface", "what_changes": "the surface", "about": "These values are gathered from the members' own records, and the series may have further members that aren't given here. A pair of members is compared in the methods that have both. The methods disagree on it if two put it in opposite orders, each by more than any stated margin, and it's otherwise too close to tell if one is within that margin. Signs are counted likewise. A percentage is null where the mean size is within the margin. Agreement between methods doesn't show that they're right.", "quantities": [{"quantity": "the whole precursor's adsorption energy on the full layer, in eV", "methods_and_checks": ["Plane-wave PAW DFT on slabs in the DFT code. Learned potentials proposed the structures, r²SCAN+rVV10 converged them, and any other method is a single point on those. Energies have no zero-point terms. Each member has the fastest of its searched reactions, by transition-state theory at 250 °C and 10 Pa, so the sort can change along the series. A product can fall back until its by-product leaves, or until a further step uses it up, which is assumed to take a second. An H atom that splits off an arriving molecule on a metal is assumed not to return. The layer is one packing in a small periodic cell, on an ideal slab, and a missing molecule repeats in every cell. A real layer has a range of gaps, and boundaries and dirt, and can spread aside to make room. A co-reactant can also change it, as by hydrolysing a silane's remaining ligands. So these numbers don't say whether a real film grows. No barrier in a layer has been checked against a measurement. Forty cases on layers were searched again, from another seed and with twice the effort. In r²SCAN+rVV10, 76 bound states moved by 0.06 eV on average (5% of the binding), and three were lower by 0.2 to 0.9 eV. 126 reactions' tops moved by 0.15 eV (13% of their mean distance from the gas's level): 12 were lower by 0.2 to 1.3 eV, and 14 higher by 0.2 to 1.0. So the fastest rate at 250 °C moved over a hundredfold on 17 of 75 faces. Both searches share their potentials and their rules for sites, and can miss the same path. These are calculated steps on ideal slabs, and no forecast of whether or where a film grows, even where the methods agree. A rule that we built on such steps called 22 of 50 published cases of selective deposition rightly (44%), where always saying “no selectivity” gets 25."], "members": [{"member": "amorphous SiO₂ with 4.1 OH per nm²", "r²SCAN+rVV10": -0.57, "rev-vdW-DF2": -0.41, "optB88-vdW": -0.6, "HSE06-D3(BJ)": -0.54}, {"member": "amorphous Si₃N₄ with 4.3 NH₂ and 4.3 NH per nm²", "r²SCAN+rVV10": -0.59, "rev-vdW-DF2": -0.45, "optB88-vdW": -0.65, "HSE06-D3(BJ)": -0.54}, {"member": "bare Cu(111)", "note": "It binds more strongly beyond a barrier to its entry. It's held by a transfer of charge, with no bond, and so this depends on its coverage.", "r²SCAN+rVV10": -0.77, "rev-vdW-DF2": -0.55, "optB88-vdW": -0.71}, {"member": "bare Ru(0001)", "note": "It binds more strongly beyond a barrier to its entry. It's held by a transfer of charge, with no bond, and so this depends on its coverage.", "r²SCAN+rVV10": -0.84, "rev-vdW-DF2": -0.72, "optB88-vdW": -0.86}, {"member": "bare TiN(100)", "note": "It's held by a transfer of charge, with no bond, and so this depends on its coverage.", "r²SCAN+rVV10": -1.28, "rev-vdW-DF2": -0.98, "optB88-vdW": -1.21}, {"member": "methylated amorphous SiO₂ (a model of SiOCH), with 2.8 Si–CH₃ and 1.4 OH per nm²", "r²SCAN+rVV10": -0.46, "rev-vdW-DF2": -0.27, "optB88-vdW": -0.45, "HSE06-D3(BJ)": -0.47, "ωB97M-V": -0.43}], "agreement": {"margin": 0.1, "all methods": {"on_each_member's_sign": {"agree": 6, "disagree": 0}, "on_each_pair's_order": {"agree": 10, "disagree": 0, "too_close_to_tell": 5}}, "rev-vdW-DF2 against r²SCAN+rVV10": {"on_each_member's_sign": {"agree": 6, "disagree": 0}, "on_each_pair's_order": {"agree": 12, "disagree": 0, "too_close_to_tell": 3}, "mean_difference": 0.188, "mean_absolute_difference_as_percent_of_the_mean_size": 25.1, "mean_absolute_difference_in_changes_between_members_as_percent_of_their_mean_size": 23.0}, "optB88-vdW against r²SCAN+rVV10": {"on_each_member's_sign": {"agree": 6, "disagree": 0}, "on_each_pair's_order": {"agree": 12, "disagree": 0, "too_close_to_tell": 3}, "mean_difference": 0.005, "mean_absolute_difference_as_percent_of_the_mean_size": 5.5, "mean_absolute_difference_in_changes_between_members_as_percent_of_their_mean_size": 18.7}, "HSE06-D3(BJ) against r²SCAN+rVV10": {"on_each_member's_sign": {"agree": 3, "disagree": 0}, "on_each_pair's_order": {"agree": 0, "disagree": 0, "too_close_to_tell": 3}, "mean_difference": 0.0233, "mean_absolute_difference_as_percent_of_the_mean_size": 5.6, "mean_absolute_difference_in_changes_between_members_as_percent_of_their_mean_size": null}}}, {"quantity": "the energy of the fastest reaction's top on the full layer, from the reactants, in eV", "methods_and_checks": ["Plane-wave PAW DFT on slabs in the DFT code. Learned potentials proposed the structures, r²SCAN+rVV10 converged them, and any other method is a single point on those. Energies have no zero-point terms. Each member has the fastest of its searched reactions, by transition-state theory at 250 °C and 10 Pa, so the sort can change along the series. A product can fall back until its by-product leaves, or until a further step uses it up, which is assumed to take a second. An H atom that splits off an arriving molecule on a metal is assumed not to return. The layer is one packing in a small periodic cell, on an ideal slab, and a missing molecule repeats in every cell. A real layer has a range of gaps, and boundaries and dirt, and can spread aside to make room. A co-reactant can also change it, as by hydrolysing a silane's remaining ligands. So these numbers don't say whether a real film grows. No barrier in a layer has been checked against a measurement. Forty cases on layers were searched again, from another seed and with twice the effort. In r²SCAN+rVV10, 76 bound states moved by 0.06 eV on average (5% of the binding), and three were lower by 0.2 to 0.9 eV. 126 reactions' tops moved by 0.15 eV (13% of their mean distance from the gas's level): 12 were lower by 0.2 to 1.3 eV, and 14 higher by 0.2 to 1.0. So the fastest rate at 250 °C moved over a hundredfold on 17 of 75 faces. Both searches share their potentials and their rules for sites, and can miss the same path. These are calculated steps on ideal slabs, and no forecast of whether or where a film grows, even where the methods agree. A rule that we built on such steps called 22 of 50 published cases of selective deposition rightly (44%), where always saying “no selectivity” gets 25."], "members": [{"member": "amorphous SiO₂ with 4.1 OH per nm²", "note": "[C₄H₆O₂]H* + RuO₄ → [C₄H₆O₂]ORuO₂(OH)*, where the inhibitor's group is in square brackets.", "r²SCAN+rVV10": 0.56, "rev-vdW-DF2": 0.62, "optB88-vdW": 0.5, "HSE06-D3(BJ)": 0.54}, {"member": "amorphous Si₃N₄ with 4.3 NH₂ and 4.3 NH per nm²", "note": "[C₄H₆O₂]H* + RuO₄ → [C₄H₆O₂]ORuO₂(OH)*, where the inhibitor's group is in square brackets.", "r²SCAN+rVV10": 0.62, "rev-vdW-DF2": 0.7, "optB88-vdW": 0.59, "HSE06-D3(BJ)": 0.55}, {"member": "bare Cu(111)", "note": "[C₄H₆O₂]H* + RuO₄ → [C₄H₆O₂]ORuO₂(OH)*, where the inhibitor's group is in square brackets.", "r²SCAN+rVV10": 0.6, "rev-vdW-DF2": 0.7, "optB88-vdW": 0.6}, {"member": "bare Ru(0001)", "note": "[C₄H₆O₂]H* + RuO₄ → [C₄H₆O₂]ORuO₂(OH)*, where the inhibitor's group is in square brackets.", "r²SCAN+rVV10": 0.56, "rev-vdW-DF2": 0.64, "optB88-vdW": 0.54}, {"member": "bare TiN(100)", "note": "[C₄H₆O₂]H* + RuO₄ → [C₄H₆O₂]ORuO₂(OH)*, where the inhibitor's group is in square brackets.", "r²SCAN+rVV10": 0.1, "rev-vdW-DF2": 0.5, "optB88-vdW": 0.27}, {"member": "methylated amorphous SiO₂ (a model of SiOCH), with 2.8 Si–CH₃ and 1.4 OH per nm²", "note": "[C₄H₆O₂]H* + RuO₄ → [C₄H₆O₂]ORuO₂(OH)*, where the inhibitor's group is in square brackets.", "r²SCAN+rVV10": 0.56, "rev-vdW-DF2": 0.66, "optB88-vdW": 0.56, "HSE06-D3(BJ)": 0.55, "ωB97M-V": 0.68}], "agreement": {"margin": 0.1, "all methods": {"on_each_member's_sign": {"agree": 5, "disagree": 0, "too_close_to_tell": 1}, "on_each_pair's_order": {"agree": 5, "disagree": 0, "too_close_to_tell": 10}}, "rev-vdW-DF2 against r²SCAN+rVV10": {"on_each_member's_sign": {"agree": 5, "disagree": 0, "too_close_to_tell": 1}, "on_each_pair's_order": {"agree": 5, "disagree": 0, "too_close_to_tell": 10}, "mean_difference": 0.137, "mean_absolute_difference_as_percent_of_the_mean_size": 27.3, "mean_absolute_difference_in_changes_between_members_as_percent_of_their_mean_size": 65.4}, "optB88-vdW against r²SCAN+rVV10": {"on_each_member's_sign": {"agree": 5, "disagree": 0, "too_close_to_tell": 1}, "on_each_pair's_order": {"agree": 5, "disagree": 0, "too_close_to_tell": 10}, "mean_difference": 0.01, "mean_absolute_difference_as_percent_of_the_mean_size": 9.3, "mean_absolute_difference_in_changes_between_members_as_percent_of_their_mean_size": 46.3}, "HSE06-D3(BJ) against r²SCAN+rVV10": {"on_each_member's_sign": {"agree": 3, "disagree": 0}, "on_each_pair's_order": {"agree": 0, "disagree": 0, "too_close_to_tell": 3}, "mean_difference": -0.0333, "mean_absolute_difference_as_percent_of_the_mean_size": 5.7, "mean_absolute_difference_in_changes_between_members_as_percent_of_their_mean_size": null}}}, {"quantity": "the whole precursor's adsorption energy on the layer with one molecule missing, in eV", "methods_and_checks": ["Plane-wave PAW DFT on slabs in the DFT code. Learned potentials proposed the structures, r²SCAN+rVV10 converged them, and any other method is a single point on those. Energies have no zero-point terms. Each member has the fastest of its searched reactions, by transition-state theory at 250 °C and 10 Pa, so the sort can change along the series. A product can fall back until its by-product leaves, or until a further step uses it up, which is assumed to take a second. An H atom that splits off an arriving molecule on a metal is assumed not to return. The layer is one packing in a small periodic cell, on an ideal slab, and a missing molecule repeats in every cell. A real layer has a range of gaps, and boundaries and dirt, and can spread aside to make room. A co-reactant can also change it, as by hydrolysing a silane's remaining ligands. So these numbers don't say whether a real film grows. No barrier in a layer has been checked against a measurement. Forty cases on layers were searched again, from another seed and with twice the effort. In r²SCAN+rVV10, 76 bound states moved by 0.06 eV on average (5% of the binding), and three were lower by 0.2 to 0.9 eV. 126 reactions' tops moved by 0.15 eV (13% of their mean distance from the gas's level): 12 were lower by 0.2 to 1.3 eV, and 14 higher by 0.2 to 1.0. So the fastest rate at 250 °C moved over a hundredfold on 17 of 75 faces. Both searches share their potentials and their rules for sites, and can miss the same path. These are calculated steps on ideal slabs, and no forecast of whether or where a film grows, even where the methods agree. A rule that we built on such steps called 22 of 50 published cases of selective deposition rightly (44%), where always saying “no selectivity” gets 25."], "members": [{"member": "amorphous SiO₂ with 4.1 OH per nm²", "r²SCAN+rVV10": -0.58, "rev-vdW-DF2": -0.38, "optB88-vdW": -0.58, "HSE06-D3(BJ)": -0.51}, {"member": "amorphous Si₃N₄ with 4.3 NH₂ and 4.3 NH per nm²", "r²SCAN+rVV10": -0.51, "rev-vdW-DF2": -0.39, "optB88-vdW": -0.55, "HSE06-D3(BJ)": -0.38}, {"member": "bare Cu(111)", "note": "It binds more strongly beyond a barrier to its entry. It's held by a transfer of charge, with no bond, and so this depends on its coverage.", "r²SCAN+rVV10": -1.01, "rev-vdW-DF2": -0.63, "optB88-vdW": -0.85}, {"member": "bare Ru(0001)", "note": "It binds more strongly beyond a barrier to its entry. It's held by a transfer of charge, with no bond, and so this depends on its coverage.", "r²SCAN+rVV10": -1.02, "rev-vdW-DF2": -0.8, "optB88-vdW": -0.98}, {"member": "bare TiN(100)", "r²SCAN+rVV10": -5.36, "rev-vdW-DF2": -4.13, "optB88-vdW": -4.59}], "agreement": {"margin": 0.1, "all methods": {"on_each_member's_sign": {"agree": 5, "disagree": 0}, "on_each_pair's_order": {"agree": 8, "disagree": 0, "too_close_to_tell": 2}}, "rev-vdW-DF2 against r²SCAN+rVV10": {"on_each_member's_sign": {"agree": 5, "disagree": 0}, "on_each_pair's_order": {"agree": 8, "disagree": 0, "too_close_to_tell": 2}, "mean_difference": 0.43, "mean_absolute_difference_as_percent_of_the_mean_size": 25.4, "mean_absolute_difference_in_changes_between_members_as_percent_of_their_mean_size": 23.7}, "optB88-vdW against r²SCAN+rVV10": {"on_each_member's_sign": {"agree": 5, "disagree": 0}, "on_each_pair's_order": {"agree": 8, "disagree": 0, "too_close_to_tell": 2}, "mean_difference": 0.186, "mean_absolute_difference_as_percent_of_the_mean_size": 11.9, "mean_absolute_difference_in_changes_between_members_as_percent_of_their_mean_size": 17.6}, "HSE06-D3(BJ) against r²SCAN+rVV10": {"on_each_member's_sign": {"agree": 2, "disagree": 0}, "on_each_pair's_order": {"agree": 0, "disagree": 0, "too_close_to_tell": 1}, "mean_difference": 0.1, "mean_absolute_difference_as_percent_of_the_mean_size": 18.3, "mean_absolute_difference_in_changes_between_members_as_percent_of_their_mean_size": null}}}, {"quantity": "the energy of the fastest reaction's top on the layer with one molecule missing, from the reactants, in eV", "methods_and_checks": ["Plane-wave PAW DFT on slabs in the DFT code. Learned potentials proposed the structures, r²SCAN+rVV10 converged them, and any other method is a single point on those. Energies have no zero-point terms. Each member has the fastest of its searched reactions, by transition-state theory at 250 °C and 10 Pa, so the sort can change along the series. A product can fall back until its by-product leaves, or until a further step uses it up, which is assumed to take a second. An H atom that splits off an arriving molecule on a metal is assumed not to return. The layer is one packing in a small periodic cell, on an ideal slab, and a missing molecule repeats in every cell. A real layer has a range of gaps, and boundaries and dirt, and can spread aside to make room. A co-reactant can also change it, as by hydrolysing a silane's remaining ligands. So these numbers don't say whether a real film grows. No barrier in a layer has been checked against a measurement. Forty cases on layers were searched again, from another seed and with twice the effort. In r²SCAN+rVV10, 76 bound states moved by 0.06 eV on average (5% of the binding), and three were lower by 0.2 to 0.9 eV. 126 reactions' tops moved by 0.15 eV (13% of their mean distance from the gas's level): 12 were lower by 0.2 to 1.3 eV, and 14 higher by 0.2 to 1.0. So the fastest rate at 250 °C moved over a hundredfold on 17 of 75 faces. Both searches share their potentials and their rules for sites, and can miss the same path. These are calculated steps on ideal slabs, and no forecast of whether or where a film grows, even where the methods agree. A rule that we built on such steps called 22 of 50 published cases of selective deposition rightly (44%), where always saying “no selectivity” gets 25."], "members": [{"member": "amorphous SiO₂ with 4.1 OH per nm²", "note": "[C₄H₆O₂]H* + RuO₄ → [C₄H₆O₂]ORuO₂(OH)*, where the inhibitor's group is in square brackets.", "r²SCAN+rVV10": 0.63, "rev-vdW-DF2": 0.71, "optB88-vdW": 0.57, "HSE06-D3(BJ)": 0.6}, {"member": "amorphous Si₃N₄ with 4.3 NH₂ and 4.3 NH per nm²", "note": "[C₄H₆O₂]H* + RuO₄ → [C₄H₆O₂]ORuO₂(OH)*, where the inhibitor's group is in square brackets.", "r²SCAN+rVV10": 0.62, "rev-vdW-DF2": 0.68, "optB88-vdW": 0.57, "HSE06-D3(BJ)": 0.56}, {"member": "bare Cu(111)", "note": "RuO₄ → RuO₄*, between the inhibitors. Its top is a constrained structure, and no saddle. Somewhere on its path inhibitors have moved across the face, with no barrier calculated for that.", "r²SCAN+rVV10": -0.84, "rev-vdW-DF2": -0.35, "optB88-vdW": -0.6}, {"member": "bare Ru(0001)", "note": "RuO₄ → RuO₃* + O*. Its top is a constrained structure, and no saddle. Somewhere on its path inhibitors have moved across the face, with no barrier calculated for that.", "r²SCAN+rVV10": -0.47, "rev-vdW-DF2": 0.02, "optB88-vdW": -0.19}, {"member": "bare TiN(100)", "note": "No further reaction was searched, since in the learned potential the precursor reacts freely with the face itself. The products of scission of its Ru–O bond didn't keep their bonds as DFT relaxed them."}], "agreement": {"margin": 0.1, "all methods": {"on_each_member's_sign": {"agree": 3, "disagree": 0, "too_close_to_tell": 1}, "on_each_pair's_order": {"agree": 5, "disagree": 0, "too_close_to_tell": 1}}, "rev-vdW-DF2 against r²SCAN+rVV10": {"on_each_member's_sign": {"agree": 3, "disagree": 0, "too_close_to_tell": 1}, "on_each_pair's_order": {"agree": 5, "disagree": 0, "too_close_to_tell": 1}, "mean_difference": 0.28, "mean_absolute_difference_as_percent_of_the_mean_size": 43.8, "mean_absolute_difference_in_changes_between_members_as_percent_of_their_mean_size": 30.9}, "optB88-vdW against r²SCAN+rVV10": {"on_each_member's_sign": {"agree": 4, "disagree": 0}, "on_each_pair's_order": {"agree": 5, "disagree": 0, "too_close_to_tell": 1}, "mean_difference": 0.102, "mean_absolute_difference_as_percent_of_the_mean_size": 24.6, "mean_absolute_difference_in_changes_between_members_as_percent_of_their_mean_size": 23.8}, "HSE06-D3(BJ) against r²SCAN+rVV10": {"on_each_member's_sign": {"agree": 2, "disagree": 0}, "on_each_pair's_order": {"agree": 0, "disagree": 0, "too_close_to_tell": 1}, "mean_difference": -0.045, "mean_absolute_difference_as_percent_of_the_mean_size": 7.2, "mean_absolute_difference_in_changes_between_members_as_percent_of_their_mean_size": null}}}]}